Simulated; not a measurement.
{"formula": "YCd3P3", "space_group": "P6_3/mmc", "property": "electric field gradients and quadrupole couplings", "method": {"name": "r²SCAN", "program": "dft", "known_error": "In our tests on 74 crystals, 83 quadrupole couplings of various elements lay typically 10% from the measured ones, and within 25% four times in five, though small ones can be far off."}, "notes": ["The gradients are for atoms at rest. Vzz is the tensor's principal value of largest size. A site's number counts its element's sites in the structure's order."], "values": {"sites": {"Y": {"Vzz_1e21_V_per_m2": 2.82, "asymmetry": 0.0}, "Cd1": {"Vzz_1e21_V_per_m2": 30.2, "asymmetry": 0.0, "Vzz_axis": "along c"}, "Cd2": {"Vzz_1e21_V_per_m2": -2.84, "asymmetry": 0.0, "Vzz_axis": "along c (towards a neighbouring P)"}, "P1": {"Vzz_1e21_V_per_m2": 3.96, "asymmetry": 0.0}, "P2": {"Vzz_1e21_V_per_m2": -2.08, "asymmetry": 0.0}}}, "structure": {"cell": {"a": 4.234, "c": 20.951}, "sites": [["Y", "2a", 0, 0, 0], ["Cd", "2c", "1/3", "2/3", 0.25], ["Cd", "4f", "1/3", "2/3", 0.6261], ["P", "2d", "1/3", "2/3", 0.75], ["P", "4f", "1/3", "2/3", 0.0746]], "relaxed_in": "r²SCAN", "starting_structure": "a guess, made by putting other elements into another crystal's structure, and relaxing or resizing it with learned potentials"}, "ground_state": {"method": "r²SCAN", "program": "dft", "energy_above_hull_meV_per_atom": 23, "magnetic_order": "none"}, "notes_on_the_results": {"notes": ["The remaining notes are on the crystal's structure and ground state.", "At its size, the gap in r²SCAN is typically 20 to 40% too narrow, by our tests, and can be under half the real one."]}, "run_times": {"this_property": ["r²SCAN single point with electric field gradients (14 atoms, 162 k-points): 8 s on 4 vCPUs (AMD EPYC)."]}}